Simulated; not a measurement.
{"formula": "FrRuS2", "space_group": "Immm", "property": "effective masses", "method": {"name": "r²SCAN+rVV10 without spin–orbit coupling or phonons, as the bare bands' conductivity masses, averaged over each edge's carriers at 300 K", "program": "The DFT code and BoltzTraP2 26.3.1", "known_error": "We have no test on magnets, whose masses depend strongly on the functional."}, "notes": ["A carrier's mass is the harmonic mean over directions.", "The distance to the next band is the least at one k-point, among the states within 0.1 eV of the edge.", "The masses are averaged over magnetic domains.", "Spin–orbit coupling on its heavy atoms can change the masses markedly.", "The moments are held in their order, which a real crystal may have lost at 300 K. Another order, even of nearly the same energy, can halve or double a heavy mass.", "The remaining notes are on the crystal's structure and ground state.", "Nearly all the compounds of Fr from which the hull is built are copies of like elements' compounds, so a missing competing phase is likelier than usual.", "The magnetic orders were compared without spin–orbit coupling, which is strong on Ru, and can change which is lowest.", "r²SCAN+rVV10 can choose the wrong magnetic order, or give one to a crystal that really has none."], "caution": "Some of these results are doubtful; see the notes after them.", "values": {"electron_mass_mₑ": 2.7, "electron_masses_by_direction_mₑ": {"along b": 1.3, "along c": 4.7, "along a": 7.3}, "electron_density_of_states_mass_mₑ": 4.9, "effective_density_of_conduction_states_at_300_K_per_cm3": 2.7e+20, "distance_to_the_next_conduction_band_of_its_spin_eV": 0.03, "hole_mass_mₑ": 2.4, "hole_masses_by_direction_mₑ": {"along b": 2.0, "along a": 2.0, "along c": 4.0}, "hole_density_of_states_mass_mₑ": 3.1, "effective_density_of_valence_states_at_300_K_per_cm3": 1.4e+20, "distance_to_the_next_valence_band_of_its_spin_eV": 0.03}, "structure": {"cell": {"a": 5.419, "b": 7.121, "c": 12.092}, "sites": [["Fr", "4i", 0, 0, 0.3322], ["Ru", "4e", 0.2494, 0, 0], ["S", "4g", 0, 0.2528, 0], ["S", "4j", 0.5, 0, 0.1493]], "relaxed_in": "r²SCAN+rVV10", "starting_structure": "a guess, made by putting other elements into another crystal's structure, with its cell estimated from like compounds, by learned potentials and a fit to DFT's volumes"}, "ground_state": {"method": "r²SCAN+rVV10", "program": "dft", "energy_above_hull_meV_per_atom": 69, "magnetic_order": "antiferromagnetic"}, "notes_on_the_results": {"notes": ["The gap of these bands, 0.18 eV, is well under HSE06's, 0.98, but HSE06 can overstate the gaps of such compounds, so either may be the nearer.", "The real crystal may be a metal, without these band edges.", "The magnetic cell is twice as large as the crystal's primitive cell. That folds the bands, so the next band can be the same one, brought from another wavevector.", "The remaining notes are on the crystal's structure and ground state.", "Calculated moments can open a gap as narrow as this crystal's in one that is really a metal, as r²SCAN's do in TaSe₂, though a real gap may also be wider."]}, "run_times": {"this_property": ["r²SCAN+rVV10 single point with band energies, 7 runs (16 atoms, 160 k-points, spin-polarised): from 1.7 min (bands at 47 k-points) to 6.6 min (bands at 320 k-points) on 16 vCPUs (Intel Xeon), summing to 24 min.", "BoltzTraP2, band interpolation and Boltzmann transport (16 atoms, 12 bands, 589 irreducible k-points): 31 s on 4 vCPUs (AMD EPYC).", "Together these used 6.4 vCPU-hours."]}}